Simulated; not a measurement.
{"title": "Electromigration barriers: the divacancy in Zr2Si", "crystal": {"formula": "Zr2Si", "structure": "CuAl2 type", "space group": "I4/mcm (140)", "r²SCAN conventional cell's edges in Å, and its angles": [6.629, 6.629, 5.298, 90.0, 90.0, 90.0]}, "method": "Plane-wave PAW DFT in our DFT code, in a periodic cell of 96 sites, at the perfect crystal's lattice at 0 K, with no spin–orbit coupling or zero-point energy. The learned potential PET-MAD proposed the starting structures, and gives none of the values. Structures and vibrations are r²SCAN's, without spin, with 0.25 eV of Gaussian smearing and k-points about 0.24 Å⁻¹ apart. Energies are single points on an interpolated mesh that is three times as fine, extrapolated from 0.15 eV of smearing to none, each with a search for lower electronic and magnetic states at 0.34 Å⁻¹. PBEsol and RPBE take those structures, scaled to their own volumes of the crystal. The smooth cutoff's middle is 360 eV in r²SCAN and 360 eV in the others. Each energy is corrected to zero pressure, by r²SCAN's stress and bulk modulus. The vibrations of form 2, the saddle of hop 1 and the saddle of hop 3 were run separately, and aren't among its listed runs.", "lab_check": "This method missed its lab check. The main method differed from the measured values of 12 energies of vacancies' formation and migration by 12% on average; 5 elements' activation energies of self-diffusion by 3% on average; 5 elements' diffusion coefficients at high temperatures by a factor of 6.9 on average (all too low); 7 tracers' activation energies in compounds by 27% on average (5 too high); and 4 tracers' diffusion coefficients in compounds by a factor of 110 on average (all too low). Those are in Al, Co, Cu, Mo, MoSi2, Ni2Si, Ni3Al, NiAl, TiAl and W, and we found no firm value for Ru, Rh or Ir. Only the compounds' tracers were outside our limits. Compounds were taken as exactly stoichiometric, though a slight excess of one element can move their energies by more than these misses.", "our_tests": "In r²SCAN, in five or six crystals of high symmetry, cells of over twice the size moved 24 single defects' formation energies by 2% on average (0.13 eV at most), and 10 vacancies' barriers by 2% (0.08 eV). One of those cells' 9 searches for an interstitial missed its lowest form, by 0.2 eV. Denser k-points moved such energies by under 1% on average, and prefactors by up to threefold. A second search, on another potential, repeated 20 of 20 defects' barriers, and VASP's single points differed on 13 by under 1% on average (0.04 eV at most). A search can still miss a lower form or route. ", "about": "As this defect travels it carries 1 Si atom the other way and 1 Zr atom the other way. A migration barrier is the highest saddle of the lowest route found on which the defect advances without end, over the lowest form that has the same atoms, which needn't lie on that route. How much it carries depends on its number too, so the activation energy adds its formation energy, with atoms taken from or given to the bulk. That is an effective energy at 300 °C, with the chemical potentials that the bulk's single defects set at the exact composition. Rates are from classical harmonic transition-state theory, with the forms in equilibrium with each other, and are poor for barriers under about 0.15 eV. All methods use r²SCAN's vibrations of all the free atoms, in which any mode under 1.0 THz counts as that, but for a saddle's unstable one. Diffusion is that of a walk on the listed hops. A hop with no prefactor of its own takes that of r²SCAN's limiting one, and a form with no vibrations of its own takes the entropy of r²SCAN's lowest. The walk's count of parallel paths can be threefold off. The temperatures stand for a working chip, an accelerated test and the hottest step in making its wiring, at zero pressure. The current's force isn't calculated here. Lengths are in Å, volumes in Å³, charges in e and moments in μB. Bader charges are rough, and are left out where the program found their basins unstable. In r²SCAN the divacancy rests at 0 K as 2 × Si vacancy and Si on Zr's site, which is 0.05 eV lower, and its barrier counts from there.", "search": {"about": "The potential tried hops of near atoms of either element into an empty site, and of two in a chain where one alone fell back. The defect had to stay within about 5 Å across, with at most three further misplaced atoms or empty sites. It sought no saddle over 7 eV. r²SCAN screened the likely hops by single points, and refined the lowest routes by climbing-image elastic bands.", "on the potential": {"forms": 126, "elastic bands": 357}, "in r²SCAN": {"single points": 17, "relaxations": 4, "elastic bands": 6}}, "effective formation energy of its lowest form, eV": {"r²SCAN": 5.75, "PBEsol": 5.55, "RPBE": 5.28, "spread": "0.47 eV, or 8% of their mean size"}, "binding energy of form 1 against its parts far apart (2 × Si vacancy and Si on Zr's site), in eV, positive if bound": {"r²SCAN": 1.79, "PBEsol": 1.76, "RPBE": 1.63}, "supercell": [[0.0, 13.2574, 0.0], [-13.2574, 0.0, 0.0], [-6.6287, 6.6287, 10.5964]], "perfect crystal, in r²SCAN": {"Si": {}, "Zr": {}}, "forms, with energies over each method's lowest": [{"form": 1, "energy, eV": {"r²SCAN": 0.0, "PBEsol": 0.0, "RPBE": 0.0}, "in r²SCAN": {"parts": [{"part": "Si vacancy", "neighbours": {"Si": "1 at 2.69, 1 at 3.15", "Zr": "2 at 2.76, 1 at 2.78, 3 at 2.80, 1 at 2.85"}, "neighbours in the perfect cell": {"Si": "2 at 2.65", "Zr": "8 at 2.83"}}, {"part": "Si vacancy", "neighbours": {"Si": "1 at 2.69, 1 at 3.15", "Zr": "2 at 2.76, 1 at 2.78, 3 at 2.80, 1 at 2.85"}, "neighbours in the perfect cell": {"Si": "2 at 2.65", "Zr": "8 at 2.83"}}, {"part": "Si on Zr's site", "neighbours": {"Si": "2 at 2.67", "Zr": "1 at 2.82, 2 at 3.14, 3 at 3.17"}}], "the parts' distances from each other, from an antisite's lattice site": [2.65, 2.83, 2.83], "structure": {"elements, in order": "Si31Zr63", "positions": [[-6.6205, 13.2578, 3.9547], [-13.2805, 13.2767, 1.3102], [-13.2734, 13.2738, 3.9562], [-9.9382, 3.3218, 3.9693], [-9.9473, 16.5868, 6.6281], [-6.6061, 6.6063, 1.3129], [-6.6261, 6.6206, 3.9633], [-3.3163, 3.3161, 4.0175], [-16.5775, 16.5652, 6.6058], [-13.2626, 6.6264, 1.3283], [-13.2587, 6.6308, 3.9674], [-13.2492, 6.629, 6.6418], [-13.3156, 6.5921, 9.2429], [-9.9488, 9.9365, 3.9907], [-9.9451, 9.9449, 6.5789], [-6.6447, 6.645, 6.6402], [-6.6518, 6.648, 9.2862], [-3.3186, 9.9581, 3.9684], [-16.5669, 9.9505, 6.6271], [-16.5637, 9.9476, 9.2779], [-9.935, 3.3189, 1.3185], [-13.2548, 13.2493, 6.6332], [-13.2348, 13.235, 9.2836], [-11.1471, 7.3544, 10.5964], [-6.6869, -0.0366, 1.3536], [-6.6299, 13.2595, 6.6291], [-6.6339, 13.2551, 9.2682], [-16.5781, 16.5663, 9.2794], [-9.9494, 9.9376, 1.3171], [-9.9368, 16.579, 9.2841], [-3.3081, 9.9503, 1.3123], [-5.4953, 4.35, -0.0001], [-5.51, 2.2316, 2.6057], [-4.3561, 12.2367, 2.6059], [-12.231, 4.3534, 0.0], [-10.9983, 1.0571, 0.0], [-12.2305, 2.2835, 2.6339], [-10.999, 12.2126, 2.6436], [-8.8925, 7.67, 2.6394], [-7.6334, 4.3314, 2.6302], [-8.8925, 5.5889, 5.3112], [-7.665, 15.5251, 5.2794], [-5.5833, 10.9994, 0.0], [-4.3365, 7.6606, 0.0], [-5.5758, 8.8894, 2.6449], [-4.3513, 5.552, 2.6558], [-2.2737, 7.6705, 2.6469], [-14.3403, 4.3673, 2.6549], [-15.5245, 5.5901, 5.313], [-14.2997, 15.5227, 5.3093], [-12.2192, 11.003, 0.0], [-10.9905, 7.668, 0.0], [-12.2145, 8.9016, 2.6459], [-10.9864, 5.5846, 2.648], [-12.2214, 10.9881, 5.2889], [-10.9885, 7.667, 5.3098], [-12.1387, 8.8601, 7.9907], [-10.9848, 5.608, 7.9906], [-8.8964, 14.3123, 2.6467], [-7.6811, 10.9697, 2.6476], [-8.8958, 12.2188, 5.2834], [-7.6709, 8.8939, 5.2871], [-5.5829, 10.9993, 5.3012], [-4.3654, 7.6767, 5.2969], [-5.6018, 8.9122, 7.9625], [-17.6277, 5.5839, 7.9528], [-2.2818, 14.3476, 2.6327], [-14.3114, 11.0035, 2.64], [-15.5212, 12.2176, 5.2852], [-14.2937, 8.8964, 5.3171], [-15.5212, 14.2987, 7.9571], [-14.2621, 10.9601, 7.9662], [-8.8827, 5.578, 0.0], [-7.6319, 2.2696, 0.0], [-12.2116, 4.3705, 5.2953], [-10.9941, 14.3055, 5.2995], [-12.2045, 15.5181, 7.9516], [-10.98, 12.1807, 7.9406], [-8.9024, 14.2992, 7.9495], [-7.7116, 10.996, 7.9415], [-2.2533, 5.6027, 0.0], [-1.0668, 2.2806, -0.0001], [-5.5927, 4.3594, 5.3075], [-4.3598, 14.2957, 5.2866], [-5.5858, 15.5303, 7.9505], [-17.6151, 12.2133, 7.9484], [-15.5252, 7.6835, 7.9497], [-14.3098, 17.5983, 7.9488], [-8.8958, 12.2073, 0.0], [-7.6782, 8.8808, 0.0001], [-8.9105, 7.7187, 7.9637], [-7.6827, 17.6322, 7.9564], [-2.2964, 12.2483, 0.0], [-1.0436, 8.9007, 0.0]]}}}, {"form": 2, "energy, eV": {"r²SCAN": 0.05, "PBEsol": 0.24, "RPBE": 0.05}, "in r²SCAN": {"parts": ["Si vacancy", "Zr vacancy"], "the parts' distances from each other": [2.83], "its vibrations' entropy over form 1's, with thermal expansion, in k": 0.5, "its share of these defects at 300 °C": 0.57}}, {"form": 3, "energy, eV": {"r²SCAN": 0.33, "PBEsol": 0.42, "RPBE": 0.33}, "in r²SCAN": {"parts": ["Si vacancy", "Si vacancy", "Si on Zr's site"], "the parts' distances from each other, from an antisite's lattice site": [5.38, 2.83, 2.83]}}], "hops, with energies likewise": [{"hop": 1, "from form": 2, "to form": 2, "moves": ["Zr goes 3.1 Å, from Zr's site to Zr's site"], "saddle, eV": {"r²SCAN": 0.84, "PBEsol": 0.86, "RPBE": 0.72}, "r²SCAN Vineyard prefactor from form 1, THz": 8.2}, {"hop": 2, "from form": 2, "to form": 1, "moves": ["Si goes 3.15 Å along about ⟨211⟩, from Si's site to Zr's site"], "saddle, eV": {"r²SCAN": 0.96, "PBEsol": 1.01, "RPBE": 0.87}, "r²SCAN Vineyard prefactor from form 1, THz": 18.0}, {"hop": 3, "from form": 2, "to form": 3, "moves": ["Si goes 2.65 Å along about ⟨12-2⟩, from Si's site to Zr's site"], "saddle, eV": {"r²SCAN": 1.12, "PBEsol": 1.23, "RPBE": 1.04}, "r²SCAN Vineyard prefactor from form 1, THz": 2.4, "note": "To within 0.15 Å, its saddle is also that of hop 4, and they share its rate in the diffusion."}, {"hop": 4, "from form": 2, "to form": 3, "moves": ["Si goes 3.03 Å along about ⟨12-1⟩, from Si's site to Zr's site"], "saddle, eV": {"r²SCAN": 1.12, "PBEsol": 1.23, "RPBE": 1.04}, "note": "To within 0.15 Å, its saddle is also that of hop 3, and they share its rate in the diffusion."}, {"hop": 5, "from form": 2, "to form": 2, "moves": ["Zr goes 3.51 Å along about ⟨01-2⟩, from Zr's site to Zr's site"], "saddle, eV": {"r²SCAN": 1.63, "PBEsol": 1.59, "RPBE": 1.46}, "r²SCAN Vineyard prefactor from form 1, THz": 5.7}], "directions": {"in the basal plane": {"the hops in one period of r²SCAN's route, each in some orientation and sense": [5, 1, 5, 3, 4], "limiting hop": {"r²SCAN": 5, "PBEsol": 5, "RPBE": 5}, "migration barrier, eV": {"r²SCAN": 1.63, "PBEsol": 1.59, "RPBE": 1.46, "spread": "0.16 eV, or 10% of their mean size"}, "form 1 isn't on this route, whose barrier from its own lowest form is, in eV": {"r²SCAN": 1.58, "PBEsol": 1.36, "RPBE": 1.42}, "activation energy, with its formation, eV": {"r²SCAN": 7.37, "PBEsol": 7.14, "RPBE": 6.75, "spread": "0.63 eV, or 9% of their mean size"}, "r²SCAN migration volume": 7.1, "rates": {"r²SCAN unstable mode, i THz": 1.5, "r²SCAN Vineyard prefactor from form 1, in the fixed cell, THz": 5.7, "prefactor with thermal expansion, as used, THz": 28.0, "log10 of the passages over one such saddle each way, per second, over the number of defects in the lowest form": {"100 °C": {"r²SCAN": -8.5, "PBEsol": -8.1, "RPBE": -6.3, "spread": 2.2}, "300 °C": {"r²SCAN": -0.9, "PBEsol": -0.5, "RPBE": 0.6, "spread": 1.5}, "400 °C": {"r²SCAN": 1.3, "PBEsol": 1.5, "RPBE": 2.5, "spread": 1.2}}}, "log10 of the defect's own diffusion coefficient at 300 °C, in cm²/s": {"r²SCAN": -16.5, "PBEsol": -15.8, "RPBE": -15.0}, "limiting saddle, in r²SCAN": {"moving atoms": [{"element": "Zr", "off the straight line": 0.67, "neighbours": {"Zr": "2 at 2.84, 2 at 3.24", "Si": "2 at 3.00"}, "moment": 0.18}], "structure": {"elements, in order": "Si31Zr63", "positions": [[-6.5875, 13.2784, 3.9123], [-13.2834, 13.2574, 1.3246], [-13.2636, 13.2478, 3.9633], [-9.9417, 3.3121, 3.97], [-9.9388, 16.5701, 6.6178], [-6.6234, 6.6287, 1.3245], [-6.6186, 6.6421, 3.9779], [-3.2979, 3.335, 3.9774], [-16.5675, 16.5734, 6.6277], [-13.257, 6.6287, 1.3246], [-13.2519, 6.6268, 3.977], [-13.2336, 6.621, 6.6467], [-13.2163, 6.6077, 9.3331], [-9.9333, 9.9477, 3.9666], [-9.9248, 9.9526, 6.6155], [-6.6214, 6.6415, 6.6208], [-6.6349, 6.6383, 9.2822], [-3.2926, 9.9447, 3.9858], [-16.5536, 9.9335, 6.63], [-16.562, 9.9384, 9.2789], [-9.9409, 3.3107, 1.3287], [-13.2501, 13.2446, 6.6247], [-13.2473, 13.2439, 9.2676], [-9.9212, 9.9414, 9.2597], [-3.3322, 3.2764, 1.3338], [-6.6049, 13.2651, 6.5988], [-6.6232, 13.2593, 9.2686], [-16.5704, 16.574, 9.2755], [-9.9409, 9.9467, 1.3204], [-9.9266, 16.5511, 9.2681], [-3.3322, 9.9811, 1.3154], [-5.5779, 4.3599, 0.0128], [-5.6328, 2.3961, 2.7344], [-5.0611, 13.2576, 1.3244], [-12.2104, 4.3608, -0.0034], [-10.9785, 1.0386, 0.0063], [-12.2144, 2.2591, 2.646], [-10.9784, 12.2188, 2.6428], [-8.8942, 7.6762, 2.6448], [-7.6796, 4.3777, 2.6555], [-8.8938, 5.5879, 5.3009], [-7.6698, 15.5346, 5.3073], [-5.6327, 10.8613, -0.0854], [-4.3525, 7.6646, 0.0027], [-5.5779, 8.8974, 2.6363], [-4.3525, 5.5927, 2.6464], [-2.2626, 7.705, 2.6496], [-14.2995, 4.3553, 2.6428], [-15.5099, 5.5876, 5.3082], [-14.3092, 15.5108, 5.2871], [-12.2144, 10.9983, 0.0031], [-10.9852, 7.6738, -0.0007], [-12.2104, 8.8966, 2.6525], [-10.9852, 5.5836, 2.6498], [-12.1978, 10.9824, 5.3051], [-10.9778, 7.6749, 5.3181], [-12.1635, 8.8555, 8.0025], [-10.9758, 5.5639, 7.9555], [-8.8494, 14.3167, 2.6531], [-7.6823, 11.0106, 2.6261], [-8.8704, 12.219, 5.2738], [-7.6502, 8.9251, 5.284], [-5.5348, 11.0306, 5.2431], [-4.3442, 7.6803, 5.299], [-5.5691, 8.9037, 7.9404], [-17.607, 5.5888, 7.9612], [-2.306, 14.2886, 2.6758], [-14.3205, 10.9985, 2.6377], [-15.5059, 12.213, 5.3363], [-14.276, 8.8868, 5.3192], [-15.5225, 14.2982, 7.9446], [-14.2789, 10.961, 7.9615], [-8.8942, 5.5812, 0.0042], [-7.6823, 2.2468, 0.023], [-12.2092, 4.3574, 5.3006], [-10.9783, 14.2973, 5.2842], [-12.1956, 15.5073, 7.9423], [-10.9729, 12.2058, 7.9465], [-8.8812, 14.2985, 7.9373], [-7.6473, 10.9993, 7.9263], [-2.2626, 5.5524, -0.0005], [-1.0631, 2.2588, 0.0115], [-5.5669, 4.3788, 5.3032], [-4.347, 14.3222, 5.29], [-5.5805, 15.5287, 7.9449], [-17.6065, 12.2112, 7.9274], [-15.4992, 7.6671, 7.9717], [-14.2985, 17.6089, 7.9382], [-8.8494, 12.1981, -0.004], [-7.6796, 8.8797, -0.0064], [-8.8772, 7.6731, 7.9092], [-7.6805, 17.6327, 7.9584], [-2.306, 12.2262, -0.0266], [-1.0421, 8.9021, 0.0063]]}}}, "along c": {"the hops in one period of r²SCAN's route, each in some orientation and sense": [2, 2, 1, 2, 2, 1], "limiting hop": {"r²SCAN": 2, "PBEsol": 2, "RPBE": 2}, "migration barrier, eV": {"r²SCAN": 0.96, "PBEsol": 1.01, "RPBE": 0.87, "spread": "0.14 eV, or 14% of their mean size"}, "each method's limiting saddle over the plain divacancy, eV": {"r²SCAN": 0.91, "PBEsol": 0.77, "RPBE": 0.82}, "activation energy, with its formation, eV": {"r²SCAN": 6.71, "PBEsol": 6.56, "RPBE": 6.15, "spread": "0.56 eV, or 9% of their mean size"}, "r²SCAN migration volume": 4.1, "rates": {"r²SCAN unstable mode, i THz": 3.8, "r²SCAN Vineyard prefactor from form 1, in the fixed cell, THz": 18.0, "prefactor with thermal expansion, as used, THz": 45.0, "log10 of the passages over one such saddle each way, per second, over the number of defects in the lowest form": {"100 °C": {"r²SCAN": 0.7, "PBEsol": 0.1, "RPBE": 1.9, "spread": 1.8}, "300 °C": {"r²SCAN": 5.2, "PBEsol": 4.8, "RPBE": 6.0, "spread": 1.2}, "400 °C": {"r²SCAN": 6.5, "PBEsol": 6.1, "RPBE": 7.1, "spread": 1.0}}}, "log10 of the defect's own diffusion coefficient at 300 °C, in cm²/s": {"r²SCAN": -10.6, "PBEsol": -10.7, "RPBE": -9.8}, "limiting saddle, in r²SCAN": {"moving atoms": [{"element": "Si", "off the straight line": 0.42, "neighbours": {"Zr": "1 at 2.75, 3 at 2.89, 1 at 3.44, 3 at 3.54"}}], "structure": {"elements, in order": "Si31Zr63", "positions": [[-6.6478, 13.2587, 4.0133], [-13.2898, 13.2567, 1.2954], [-13.2627, 13.2549, 3.9708], [-9.943, 3.3167, 3.9531], [-9.9533, 16.5767, 6.6225], [-6.6302, 6.6164, 1.326], [-6.6323, 6.6177, 3.9654], [-3.3211, 3.3163, 3.9515], [-16.5663, 16.5831, 6.632], [-13.2578, 6.6399, 1.3138], [-13.2555, 6.6373, 3.9844], [-13.2506, 6.642, 6.5466], [-12.2187, 6.9442, 10.1722], [-9.9464, 9.9507, 3.9608], [-9.9454, 9.9487, 6.6289], [-6.6337, 6.6273, 6.6206], [-6.6623, 6.629, 9.2896], [-3.3268, 9.9604, 3.9564], [-16.5705, 9.9448, 6.6338], [-16.5685, 9.9354, 9.269], [-9.9414, 3.3057, 1.3204], [-13.2636, 13.2513, 6.6213], [-13.2586, 13.2498, 9.2646], [-9.9207, 9.9474, 9.2672], [-3.2955, 3.3038, 1.3139], [-6.6263, 13.2681, 6.6057], [-6.6282, 13.2695, 9.2696], [-16.5596, 16.5956, 9.2707], [-9.9379, 9.9604, 1.317], [-9.9504, 16.5891, 9.281], [-3.316, 9.9648, 1.3137], [-5.5819, 4.3549, -0.0079], [-5.5448, 2.1713, 2.5805], [-4.4349, 12.2093, 2.6303], [-12.2065, 4.3696, -0.0051], [-10.9732, 1.0276, -0.0038], [-12.213, 2.2628, 2.6417], [-10.982, 12.2248, 2.6328], [-8.9014, 7.6736, 2.6407], [-7.6442, 4.3131, 2.6259], [-8.9002, 5.5778, 5.2986], [-7.6739, 15.5392, 5.2945], [-5.5981, 10.8536, 0.0161], [-4.3617, 7.6726, -0.001], [-5.5941, 8.896, 2.6493], [-4.3556, 5.5761, 2.6378], [-2.2648, 7.6849, 2.6448], [-14.2999, 4.3717, 2.6413], [-15.5332, 5.5831, 5.2892], [-14.316, 15.5282, 5.294], [-12.2178, 10.9999, -0.0049], [-10.9847, 7.6848, -0.0066], [-12.2191, 8.9094, 2.6363], [-10.9924, 5.587, 2.635], [-12.2104, 10.9835, 5.3065], [-10.9726, 7.6781, 5.2912], [-12.1743, 8.8386, 7.9833], [-11.0418, 5.5714, 7.9287], [-8.8858, 14.3065, 2.6568], [-7.6821, 11.0014, 2.6643], [-8.9079, 12.214, 5.3049], [-7.685, 8.8979, 5.29], [-5.5814, 10.9901, 5.3005], [-4.359, 7.6805, 5.3013], [-5.5804, 8.8926, 7.9453], [-17.6047, 5.6005, 7.9584], [-2.2742, 14.2925, 2.6791], [-14.3252, 11.0091, 2.6318], [-15.5331, 12.2076, 5.2871], [-14.3038, 8.9165, 5.2886], [-15.5296, 14.3055, 7.9494], [-14.2844, 10.962, 7.9596], [-8.8986, 5.5788, -0.0042], [-7.6827, 2.2667, -0.0129], [-12.214, 4.3542, 5.2855], [-10.9903, 14.3076, 5.2861], [-12.2217, 15.5289, 7.9476], [-10.9841, 12.2112, 7.9488], [-8.895, 14.3127, 7.9454], [-7.6669, 11.0016, 7.9436], [-2.2681, 5.5776, -0.0035], [-1.0286, 2.2909, -0.0039], [-5.5796, 4.3507, 5.2793], [-4.3573, 14.3082, 5.2752], [-5.5873, 15.5421, 7.9503], [-17.6199, 12.2177, 7.9483], [-15.4902, 7.6815, 7.9396], [-14.2842, 17.6547, 7.9514], [-8.8328, 12.202, 0.0048], [-7.6876, 8.8802, -0.0048], [-8.9073, 7.6755, 7.9191], [-7.6976, 17.6374, 7.9546], [-2.4146, 12.3147, -0.0061], [-1.0548, 8.9125, -0.0035]]}}}}, "for reference, copper's vacancy, calculated alike": {"migration barrier, eV": {"r²SCAN": 0.81, "PBEsol": 0.82, "RPBE": 0.69}, "activation energy, with its formation, eV": {"r²SCAN": 1.96, "PBEsol": 2.07, "RPBE": 1.68}}, "doubts": ["Some of these results are doubtful; see the notes after them."], "notes_on_the_results": {"doubts": ["The search found other magnetic states, lower by up to 0.05 eV in r²SCAN. Their energies are used, but their structures weren't relaxed again. r²SCAN tends to overstate metals' magnetism."]}, "run_times": ["r²SCAN relaxation of the crystal, and its stresses in each functional, in our DFT code (6 atoms): 81 s on 16 vCPUs (AMD EPYC).", "r²SCAN relaxation in our DFT code, 5 runs (94 to 96 atoms): 6 to 15 s each on one H200.", "r²SCAN single point, with a search for lower electronic states, in our DFT code (96 atoms): 17 s on one H200.", "PBEsol single point, with a search for lower electronic states, in our DFT code (96 atoms): 13 s on one H200.", "RPBE single point, with a search for lower electronic states, in our DFT code (96 atoms): 17 s on one H200.", "r²SCAN vibrations in our DFT code, 2 runs (96 atoms): 10 s each on one H200.", "search for forms and paths on a learned potential (94 atoms): 2,545 s on 16 vCPUs (AMD EPYC).", "r²SCAN single points on proposed structures in our DFT code, 3 runs (94 atoms): 11 to 12 s each on one H200.", "r²SCAN climbing-image elastic band in our DFT code, 4 runs (94 atoms): 18 to 23 s each on one H200.", "r²SCAN climbing-image elastic band in our DFT code, 2 runs (94 atoms): 242 to 389 s each on 16 vCPUs (AMD EPYC, Intel Xeon).", "r²SCAN single point, with a search for lower electronic states, in our DFT code, 8 runs (94 atoms): 281 to 1,280 s each on 16 vCPUs (AMD EPYC, Intel Xeon).", "PBEsol single point, with a search for lower electronic states, in our DFT code, 8 runs (94 atoms): 114 to 785 s each on 16 vCPUs (AMD EPYC, Intel Xeon).", "RPBE single point, with a search for lower electronic states, in our DFT code, 8 runs (94 atoms): 140 to 568 s each on 16 vCPUs (AMD EPYC, Intel Xeon).", "r²SCAN vibrations, for some of the atoms, in our DFT code, 4 runs (94 atoms): 80 to 99 s each on one H100.", "r²SCAN vibrations, for some of the atoms, in our DFT code, 10 runs (94 atoms): 1,384 to 5,731 s each on 16 vCPUs (AMD EPYC, Intel Xeon)."]}